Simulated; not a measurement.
{"series": "Diffusion of N along the Σ5 (210)[001] symmetric tilt boundary of metals", "what_changes": "the host", "about": "These values are gathered from the members' own records, and the series may have further members that aren't given here. A pair of members is compared in the methods that have both. The methods disagree on it if two put it in opposite orders, each by more than any stated margin, and it's otherwise too close to tell if one is within that margin. Signs are counted likewise. A percentage is null where the mean size is within the margin. Agreement between methods doesn't show that they're right.", "quantities": [{"quantity": "activation energy in the easiest direction, in eV", "methods_and_checks": ["r²SCAN forms and saddles in the DFT code, from a learned potential's search, with the other methods as single points on those structures, scaled to their own lattices. They're at 0 K, with one defect in a small periodic cell. Each activation energy counts from the lowest state in its own cell, so a boundary that binds the mover can have a higher one than the crystal and still carry more. H, B, C, N and O were made to travel only as interstitials. This sort missed its lab check, of activation energies in metals. Differences between guests in one metal were off by 0.41 eV, or 148% of their measured size. Differences between metals' self-diffusion were off by 0.50 eV, or 54% of their measured size. Most guests' measurements are of the triple product, which includes segregation, and were compared with the route's top over the guest in the perfect crystal. The median of three of our higher-energy boundaries stood for a polycrystal. Each was taken in its easiest direction, though a real polycrystal needs the harder ones too."], "members": [{"member": "Al (fcc)", "r²SCAN": 0.7, "PBEsol": 0.57, "RPBE": 0.59}, {"member": "Cu (fcc)", "r²SCAN": 0.46, "PBEsol": 0.44, "RPBE": 0.39}, {"member": "Mo (bcc)", "note": "For N as an interstitial, at the boundary: its highest hop along [001] moves 6 atoms at once, by 6.9 Å in all, in a cell only 7.0 Å wide, so its barrier may depend on that width.", "r²SCAN": 0.95, "PBEsol": 0.98, "RPBE": 0.84}, {"member": "Rh (fcc)", "r²SCAN": 0.68, "PBEsol": 0.84, "RPBE": 0.57}, {"member": "Ag (fcc)", "r²SCAN": 0.29, "PBEsol": 0.27, "RPBE": 0.23}, {"member": "Ta (bcc)", "r²SCAN": 2.01, "PBEsol": 1.99, "RPBE": 1.84}, {"member": "W (bcc)", "r²SCAN": 0.99, "PBEsol": 0.95, "RPBE": 0.92}, {"member": "Ir (fcc)", "r²SCAN": 0.68, "PBEsol": 0.6, "RPBE": 0.53}, {"member": "Au (fcc)", "note": "For N as an interstitial, at the boundary: its highest hop along [1-20] moves 5 atoms at once, by 6.5 Å in all, in a cell only 8.2 Å wide, so its barrier may depend on that width.", "r²SCAN": 0.52, "PBEsol": 0.45, "RPBE": 0.47}], "agreement": {"margin": 0.05, "all methods": {"on_each_member's_sign": {"agree": 9, "disagree": 0}, "on_each_pair's_order": {"agree": 31, "disagree": 0, "too_close_to_tell": 5}}, "PBEsol against r²SCAN": {"on_each_member's_sign": {"agree": 9, "disagree": 0}, "on_each_pair's_order": {"agree": 31, "disagree": 0, "too_close_to_tell": 5}, "mean_difference": -0.0211, "mean_absolute_difference_as_percent_of_the_mean_size": 7.8, "mean_absolute_difference_in_changes_between_members_as_percent_of_their_mean_size": 17.2}, "RPBE against r²SCAN": {"on_each_member's_sign": {"agree": 9, "disagree": 0}, "on_each_pair's_order": {"agree": 32, "disagree": 0, "too_close_to_tell": 4}, "mean_difference": -0.1, "mean_absolute_difference_as_percent_of_the_mean_size": 12.4, "mean_absolute_difference_in_changes_between_members_as_percent_of_their_mean_size": 9.3}}}, {"quantity": "segregation energy of the lowest state, in eV (negative where it's bound)", "methods_and_checks": ["r²SCAN forms and saddles in the DFT code, from a learned potential's search, with the other methods as single points on those structures, scaled to their own lattices. They're at 0 K, with one defect in a small periodic cell. Each activation energy counts from the lowest state in its own cell, so a boundary that binds the mover can have a higher one than the crystal and still carry more. H, B, C, N and O were made to travel only as interstitials. This sort missed its lab check, of activation energies in metals. Differences between guests in one metal were off by 0.41 eV, or 148% of their measured size. Differences between metals' self-diffusion were off by 0.50 eV, or 54% of their measured size. Most guests' measurements are of the triple product, which includes segregation, and were compared with the route's top over the guest in the perfect crystal. The median of three of our higher-energy boundaries stood for a polycrystal. Each was taken in its easiest direction, though a real polycrystal needs the harder ones too."], "members": [{"member": "Al (fcc)", "r²SCAN": -0.39, "PBEsol": -0.23, "RPBE": -0.23}, {"member": "Cu (fcc)", "r²SCAN": -0.78, "PBEsol": -0.75, "RPBE": -0.62}, {"member": "Mo (bcc)", "note": "For N as an interstitial, at the boundary: its highest hop along [001] moves 6 atoms at once, by 6.9 Å in all, in a cell only 7.0 Å wide, so its barrier may depend on that width.", "r²SCAN": -2.26, "PBEsol": -2.22, "RPBE": -2.06}, {"member": "Rh (fcc)", "r²SCAN": -1.18, "PBEsol": -1.23, "RPBE": -1.05}, {"member": "Ag (fcc)", "r²SCAN": -0.42, "PBEsol": -0.55, "RPBE": -0.29}, {"member": "Ta (bcc)", "r²SCAN": -0.69, "PBEsol": -0.76, "RPBE": -0.65}, {"member": "W (bcc)", "r²SCAN": -2.94, "PBEsol": -2.84, "RPBE": -2.76}, {"member": "Ir (fcc)", "r²SCAN": -1.22, "PBEsol": -1.41, "RPBE": -1.12}, {"member": "Au (fcc)", "note": "For N as an interstitial, at the boundary: its highest hop along [1-20] moves 5 atoms at once, by 6.5 Å in all, in a cell only 8.2 Å wide, so its barrier may depend on that width.", "r²SCAN": -0.59, "PBEsol": -0.73, "RPBE": -0.52}], "agreement": {"margin": 0.05, "all methods": {"on_each_member's_sign": {"agree": 9, "disagree": 0}, "on_each_pair's_order": {"agree": 31, "disagree": 0, "too_close_to_tell": 5}}, "PBEsol against r²SCAN": {"on_each_member's_sign": {"agree": 9, "disagree": 0}, "on_each_pair's_order": {"agree": 31, "disagree": 0, "too_close_to_tell": 5}, "mean_difference": -0.0278, "mean_absolute_difference_as_percent_of_the_mean_size": 8.7, "mean_absolute_difference_in_changes_between_members_as_percent_of_their_mean_size": 14.7}, "RPBE against r²SCAN": {"on_each_member's_sign": {"agree": 9, "disagree": 0}, "on_each_pair's_order": {"agree": 33, "disagree": 0, "too_close_to_tell": 3}, "mean_difference": 0.13, "mean_absolute_difference_as_percent_of_the_mean_size": 11.2, "mean_absolute_difference_in_changes_between_members_as_percent_of_their_mean_size": 6.4}}}, {"quantity": "activation energy in the easiest direction less the perfect crystal's, in eV", "methods_and_checks": ["r²SCAN forms and saddles in the DFT code, from a learned potential's search, with the other methods as single points on those structures, scaled to their own lattices. They're at 0 K, with one defect in a small periodic cell. Each activation energy counts from the lowest state in its own cell, so a boundary that binds the mover can have a higher one than the crystal and still carry more. H, B, C, N and O were made to travel only as interstitials. This sort missed its lab check, of activation energies in metals. Differences between guests in one metal were off by 0.41 eV, or 148% of their measured size. Differences between metals' self-diffusion were off by 0.50 eV, or 54% of their measured size. Most guests' measurements are of the triple product, which includes segregation, and were compared with the route's top over the guest in the perfect crystal. The median of three of our higher-energy boundaries stood for a polycrystal. Each was taken in its easiest direction, though a real polycrystal needs the harder ones too."], "members": [{"member": "Al (fcc)", "r²SCAN": -0.36, "PBEsol": -0.33, "RPBE": -0.33}, {"member": "Cu (fcc)", "r²SCAN": -0.62, "PBEsol": -0.64, "RPBE": -0.47}, {"member": "Mo (bcc)", "note": "For N as an interstitial, at the boundary: its highest hop along [001] moves 6 atoms at once, by 6.9 Å in all, in a cell only 7.0 Å wide, so its barrier may depend on that width.", "r²SCAN": 0.16, "PBEsol": 0.19, "RPBE": 0.15}, {"member": "Rh (fcc)", "r²SCAN": -0.56, "PBEsol": -0.56, "RPBE": -0.56}, {"member": "Ag (fcc)", "r²SCAN": -0.34, "PBEsol": -0.39, "RPBE": -0.27}, {"member": "Ta (bcc)", "r²SCAN": 0.46, "PBEsol": 0.44, "RPBE": 0.45}, {"member": "W (bcc)", "r²SCAN": 0.17, "PBEsol": 0.19, "RPBE": 0.24}, {"member": "Ir (fcc)", "r²SCAN": -1.59, "PBEsol": -1.51, "RPBE": -1.47}, {"member": "Au (fcc)", "note": "For N as an interstitial, at the boundary: its highest hop along [1-20] moves 5 atoms at once, by 6.5 Å in all, in a cell only 8.2 Å wide, so its barrier may depend on that width.", "r²SCAN": -0.21, "PBEsol": -0.28, "RPBE": -0.19}], "agreement": {"margin": 0.05, "all methods": {"on_each_member's_sign": {"agree": 9, "disagree": 0}, "on_each_pair's_order": {"agree": 32, "disagree": 2, "too_close_to_tell": 2}}, "PBEsol against r²SCAN": {"on_each_member's_sign": {"agree": 9, "disagree": 0}, "on_each_pair's_order": {"agree": 33, "disagree": 0, "too_close_to_tell": 3}, "mean_difference": 0.0, "mean_absolute_difference_as_percent_of_the_mean_size": 7.2, "mean_absolute_difference_in_changes_between_members_as_percent_of_their_mean_size": 8.1}, "RPBE against r²SCAN": {"on_each_member's_sign": {"agree": 9, "disagree": 0}, "on_each_pair's_order": {"agree": 33, "disagree": 1, "too_close_to_tell": 2}, "mean_difference": 0.0489, "mean_absolute_difference_as_percent_of_the_mean_size": 10.7, "mean_absolute_difference_in_changes_between_members_as_percent_of_their_mean_size": 10.0}}}, {"quantity": "activation energy of that mover's dilute flux in the easiest direction less the perfect crystal's, in eV (with the segregation energy counted)", "methods_and_checks": ["r²SCAN forms and saddles in the DFT code, from a learned potential's search, with the other methods as single points on those structures, scaled to their own lattices. They're at 0 K, with one defect in a small periodic cell. Each activation energy counts from the lowest state in its own cell, so a boundary that binds the mover can have a higher one than the crystal and still carry more. H, B, C, N and O were made to travel only as interstitials. This sort missed its lab check, of activation energies in metals. Differences between guests in one metal were off by 0.41 eV, or 148% of their measured size. Differences between metals' self-diffusion were off by 0.50 eV, or 54% of their measured size. Most guests' measurements are of the triple product, which includes segregation, and were compared with the route's top over the guest in the perfect crystal. The median of three of our higher-energy boundaries stood for a polycrystal. Each was taken in its easiest direction, though a real polycrystal needs the harder ones too."], "members": [{"member": "Al (fcc)", "r²SCAN": -0.75, "PBEsol": -0.56, "RPBE": -0.56}, {"member": "Cu (fcc)", "r²SCAN": -1.39, "PBEsol": -1.39, "RPBE": -1.08}, {"member": "Mo (bcc)", "note": "For N as an interstitial, at the boundary: its highest hop along [001] moves 6 atoms at once, by 6.9 Å in all, in a cell only 7.0 Å wide, so its barrier may depend on that width.", "r²SCAN": -2.1, "PBEsol": -2.03, "RPBE": -1.91}, {"member": "Rh (fcc)", "r²SCAN": -1.74, "PBEsol": -1.78, "RPBE": -1.6}, {"member": "Ag (fcc)", "r²SCAN": -0.76, "PBEsol": -0.94, "RPBE": -0.57}, {"member": "Ta (bcc)", "r²SCAN": -0.23, "PBEsol": -0.32, "RPBE": -0.2}, {"member": "W (bcc)", "r²SCAN": -2.78, "PBEsol": -2.65, "RPBE": -2.52}, {"member": "Ir (fcc)", "r²SCAN": -2.81, "PBEsol": -2.92, "RPBE": -2.6}, {"member": "Au (fcc)", "note": "For N as an interstitial, at the boundary: its highest hop along [1-20] moves 5 atoms at once, by 6.5 Å in all, in a cell only 8.2 Å wide, so its barrier may depend on that width.", "r²SCAN": -0.8, "PBEsol": -1.01, "RPBE": -0.71}], "agreement": {"margin": 0.05, "all methods": {"on_each_member's_sign": {"agree": 9, "disagree": 0}, "on_each_pair's_order": {"agree": 32, "disagree": 0, "too_close_to_tell": 4}}, "PBEsol against r²SCAN": {"on_each_member's_sign": {"agree": 9, "disagree": 0}, "on_each_pair's_order": {"agree": 32, "disagree": 0, "too_close_to_tell": 4}, "mean_difference": -0.0267, "mean_absolute_difference_as_percent_of_the_mean_size": 7.6, "mean_absolute_difference_in_changes_between_members_as_percent_of_their_mean_size": 14.9}, "RPBE against r²SCAN": {"on_each_member's_sign": {"agree": 9, "disagree": 0}, "on_each_pair's_order": {"agree": 32, "disagree": 0, "too_close_to_tell": 4}, "mean_difference": 0.179, "mean_absolute_difference_as_percent_of_the_mean_size": 12.1, "mean_absolute_difference_in_changes_between_members_as_percent_of_their_mean_size": 8.8}}}]}